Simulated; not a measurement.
{"formula": "LaY3Co8P8", "space_group": "P4/mmm", "property": "magnetic ground state among collinear orders", "method": {"name": "r²SCAN", "program": "dft", "known_error": "On metals of V to Ni other than oxides and halides in our tests, it told rightly whether a magnet has a net moment or is an antiferromagnet in 82 of 96, made strong magnets' net moments 14% too large on average, and gave moments to 13 of 22 that have no magnetic order. Its competing phases and elements may have used any of our builds. Put on one zero, their energies agreed within 0.13 meV per atom in nine of ten, but about one magnetic run in fifty ended in another state."}, "notes": ["The moments are spins alone, and a site's is that within a sphere whose radius is about 0.4 of its atom's shortest bond.", "A label such as Co1 counts that element's sites, in the structure's order.", "Plain r²SCAN's moments in the antiferromagnetic metals that we tested were about right where the measured ones are large, but 1 to 2 μB too high where those are about 2 μB or less. Plain r²SCAN also gives moments, small or large, to many metals that have no magnetic order."], "caution": "Some of these results are doubtful; see the notes after them.", "structure": {"cell": {"a": 3.837, "c": 19.416}, "sites": [["La", "1a", 0, 0, 0], ["Y", "1b", 0, 0, 0.5], ["Y", "2h", 0.5, 0.5, 0.2594], ["Co", "4i", 0, 0.5, 0.1398], ["Co", "4i", 0, 0.5, 0.3798], ["P", "2g", 0, 0, 0.1963], ["P", "2g", 0, 0, 0.3215], ["P", "2h", 0.5, 0.5, 0.0824], ["P", "2h", 0.5, 0.5, 0.4376]], "relaxed_in": "r²SCAN", "starting_structure": "a guess, made by putting other elements into another crystal's structure, and relaxing or resizing it with learned potentials"}, "values": {"magnetic_order": "antiferromagnetic", "kind_of_order_is_decided_in_this_method": false, "net_moment_μB_per_formula_unit": 0.0, "site_moments_μB": {"Co1": [0.82, -0.82], "Co2": [0.86, -0.86]}, "list_of_orders": [{"order": "the ground state's order (spins opposed in none of the Co1–Co1 pairs at 2.71 Å, none of the Co1–Co2 pairs at 4.66 Å, all of the Co2–Co2 pairs at 4.67 Å and none of the Co1–Co1 pairs at 5.43 Å)", "energy_meV_per_magnetic_atom": -2.3}, {"order": "parallel spins", "energy_meV_per_magnetic_atom": 0}, {"order": "spins opposed in none of the Co1–Co1 pairs at 2.71 Å, none of the Co1–Co2 pairs at 4.66 Å, none of the Co2–Co2 pairs at 4.67 Å and 1/5 of the Co1–Co1 pairs at 5.43 Å", "energy_meV_per_magnetic_atom": 0.1}, {"order": "spins opposed in all of the Co1–Co1 pairs at 2.71 Å, all of the Co1–Co2 pairs at 4.66 Å, all of the Co2–Co2 pairs at 4.67 Å and none of the Co1–Co1 pairs at 5.43 Å (0.3 μB on Co)", "energy_meV_per_magnetic_atom": 157}]}, "ground_state": {"method": "r²SCAN", "program": "dft", "energy_above_hull_meV_per_atom": 0}, "notes_on_the_results": {"notes": ["By their coarse meshes of k-points, the list's energies can be several meV off.", "The magnetic order is undecided, since the lowest states are too close to rank with confidence. One of them has a net moment of 6.5 μB per formula unit, and the values are for another. Spins are parallel out to 3.84 Å, and opposed in all of the Co2–Co2 pairs at 4.67 Å and in none of the Co1–Co2 pairs at 5.39 Å.", "This is the lowest state found from 59 collinear starts. The list's distances and energies, per Co, are from rougher runs with fewer k-points, on the structure relaxed from parallel spins. With the full k-points, and relaxed only where that promised a gain, this state lies 1.5 meV per Co below parallel spins. Relaxing this order promised next to no gain, so its structure is the one to which the parallel start relaxed. The list leaves out further states, from +1.9 up."]}}